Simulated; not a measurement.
{"solid": "BP", "about": "A crystal that was tested as a rival to conductors in their atomic layer deposition. It may be unstable, or no solid at these temperatures. It was relaxed from 2 structures of databases, of which the lowest goes on, with no shaking. No other forms were searched, so this needn't be the lowest or the usual one.", "method": "Plane-wave PAW DFT, with no Hubbard U or spin–orbit coupling. rev-vdW-DF2 made the structures, and the other functionals are single points on those. Each energy had a search for lower electronic states, and is extrapolated to no smearing. optB88-vdW is close kin to rev-vdW-DF2, so their agreement shows little, and RPBE has no dispersion, which leaves layered and molecular crystals strained or unbound. Every functional's thermal terms come from rev-vdW-DF2's harmonic phonons (by phonopy), at a fixed volume, with no electronic, magnetic or configurational entropy. Melting, sublimation and other changes of phase are ignored.", "lab_check": "This sort of solid hasn't been checked against measurements here.", "formation_in_eV_an_atom": {"from": "α-boron and black phosphorus", "static_energy": {"rev-vdW-DF2": -0.445, "r²SCAN+rVV10": -0.495, "optB88-vdW": -0.454, "RPBE": -0.424}, "agreement_on_that": "The methods agree on the sign, and range over 0.07 eV an atom, or 16% of their mean.", "enthalpy_at_298_K": {"rev-vdW-DF2": -0.441, "r²SCAN+rVV10": -0.491, "optB88-vdW": -0.45, "RPBE": -0.42}, "free_energy_at_200_°C": {"rev-vdW-DF2": -0.419, "r²SCAN+rVV10": -0.469, "optB88-vdW": -0.427, "RPBE": -0.398}, "free_energy_at_300_°C": {"rev-vdW-DF2": -0.413, "r²SCAN+rVV10": -0.464, "optB88-vdW": -0.422, "RPBE": -0.392}, "free_energy_at_400_°C": {"rev-vdW-DF2": -0.408, "r²SCAN+rVV10": -0.458, "optB88-vdW": -0.417, "RPBE": -0.387}}, "in_rev-vdW-DF2": {"space_group": "F-43m (216)", "volume_in_Å³_an_atom": 11.71, "shortest_distances_in_Å": {"B–B": 3.211, "B–P": 1.967, "P–P": 3.211}, "structure": {"cell": {"a_Å": 3.211, "b_Å": 3.211, "c_Å": 3.211, "alpha": 60.0, "beta": 60.0, "gamma": 60.0}, "fractional_positions": "B 0.0000 0.0000 0.0000; P 0.7500 0.7500 0.7500"}, "other_forms": [{"space_group": "P6_3mc (186)", "higher_by_eV_an_atom": 0.013}], "phonons": {"atoms_in_the_supercell": 40, "highest_in_cm⁻¹_with_no_LO–TO_splitting": 801, "zero_point_energy_in_eV_an_atom": 0.1, "entropy_at_298_K_in_J/K_a_mole_of_formula_units": 20.1}}, "Kohn–Sham_gap_in_eV_on_the_k-mesh,_which_can_miss_the_band_edges_or_a_crossing": {"rev-vdW-DF2": 1.29, "r²SCAN+rVV10": 1.39, "optB88-vdW": 1.4, "RPBE": 1.27}, "run_times": ["rev-vdW-DF2 relaxation of a crystal, 2 runs (2 to 4 atoms): 5 to 7 s each on 16 vCPUs (AMD EPYC).", "rev-vdW-DF2 single point, with a search for lower electronic states, 2 runs (2 to 4 atoms): 6 to 7 s each on 16 vCPUs (AMD EPYC).", "r²SCAN+rVV10 single point, with a search for lower electronic states (2 atoms): 4 s on 16 vCPUs (AMD EPYC).", "optB88-vdW single point, with a search for lower electronic states (2 atoms): 4 s on 16 vCPUs (AMD EPYC).", "RPBE single point, with a search for lower electronic states (2 atoms): 5 s on 16 vCPUs (AMD EPYC).", "rev-vdW-DF2 forces for phonopy's finite displacements, in the DFT code (40 atoms): 19 s on 16 vCPUs (AMD EPYC)."]}